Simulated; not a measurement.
{"material": "amorphous Si₇₁Sc₂₉ oxynitride with 11% N", "family": "silicate, aluminate and oxynitride glasses", "design": {"Al": 0, "Mg": 0, "Sr": 0, "La": 0, "Y": 0, "Sc": 29, "Ta": 0, "Ti": 0, "nitrogen": 11}, "nominal_atomic_percent": {"Si": 25.74, "Sc": 10.51, "O": 56.73, "N": 7.01}, "method": "One small cell of this glass, which a learned potential quenched from the melt. r²SCAN in the DFT code relaxed the atoms without spin, in a cell whose volume the potential had set, and HSE06 was run on the result. A gap lies between a cell's highest filled and lowest empty levels at Γ, so tail and defect states count. The formation energy is from the elements' crystals and O₂ and N₂ molecules, with no correction. The quench is many orders of magnitude faster than any real melt's, and the glass has no hydrogen or pores, so a deposited film may be denser or lighter. This composition may crystallise, unmix or lose nitrogen when it is really melted.", "check_against_measurements": "None of these values has been checked against measurements.", "atoms_in_the_cell": {"N": 6, "O": 45, "Sc": 8, "Si": 21}, "shows_crystalline_order": false, "formation_energy_ev_per_atom": -2.823, "r2scan_gap_ev": 3.577, "hse06_gap_ev": 4.831, "relaxation": {"converged": true, "steps": 10, "energy_change_ev": -0.161, "largest_force_left_ev_per_angstrom": 0.04}, "structure_from_the_learned_potential": {"cubic_cell_side_angstrom": 10.278, "positions_angstrom": {"N": [[5.403, 1.433, 1.14], [5.33, 0.108, 7.837], [10.181, 1.529, 1.625], [1.652, 9.676, 4.918], [2.697, 9.374, 7.514], [9.056, 4.104, 2.453]], "O": [[6.576, 8.35, 0.36], [9.622, 2.083, 4.246], [1.346, 5.546, 2.801], [3.226, 5.56, 0.719], [10.242, 7.417, 4.3], [7.628, 2.727, 5.955], [8.163, 4.699, 7.568], [5.092, 6.303, 3.897], [1.051, 1.474, 6.534], [5.612, 2.617, 3.801], [6.985, 0.191, 5.967], [2.197, 3.942, 6.452], [3.272, 6.503, 6.611], [3.239, 0.275, 2.524], [9.255, 7.724, 9.112], [5.627, 5.708, 9.67], [6.479, 8.359, 3.069], [7.649, 5.222, 4.951], [8.112, 10.235, 9.023], [9.299, 9.789, 4.635], [4.006, 0.722, 5.07], [3.867, 8.562, 3.787], [7.671, 1.744, 2.437], [0.854, 6.599, 0.44], [10.195, 9.718, 7.399], [8.558, 9.267, 1.646], [1.267, 7.334, 8.092], [3.701, 7.311, 9.036], [3.933, 10.127, 10.044], [0.658, 9.285, 2.501], [7.864, 6.492, 1.671], [6.461, 4.057, 1.852], [9.835, 2.783, 8.564], [6.864, 8.168, 7.769], [4.785, 4.183, 6.089], [0.194, 9.758, 10.144], [0.085, 5.236, 8.719], [5.594, 8.343, 5.614], [1.815, 2.782, 3.143], [3.084, 1.65, 8.25], [8.216, 4.674, 10.112], [3.447, 4.698, 8.491], [1.193, 3.9, 0.739], [9.944, 4.304, 5.534], [2.553, 1.826, 0.697]], "Sc": [[9.915, 5.581, 3.813], [1.612, 2.906, 8.191], [7.085, 6.915, 9.21], [5.549, 1.731, 5.779], [6.254, 10.272, 9.836], [1.128, 2.869, 4.978], [8.861, 0.93, 5.818], [5.831, 4.637, 4.353]], "Si": [[1.395, 10.111, 6.588], [0.321, 6.738, 9.217], [8.355, 4.199, 6.001], [3.73, 0.19, 8.387], [7.396, 8.116, 1.768], [0.277, 8.969, 4.08], [3.498, 4.869, 6.822], [2.8, 7.651, 7.724], [4.039, 5.8, 9.613], [3.804, 0.867, 1.122], [6.197, 2.413, 2.264], [1.376, 2.487, 1.61], [9.117, 4.188, 8.808], [9.131, 2.409, 2.714], [1.679, 5.403, 1.252], [6.183, 9.281, 6.809], [5.275, 7.873, 4.1], [3.184, 10.003, 4.081], [9.484, 9.43, 8.883], [7.907, 4.803, 1.469], [10.013, 10.062, 1.426]]}}, "structure_relaxed_by_dft": {"cubic_cell_side_angstrom": 10.278, "positions_angstrom": {"N": [[5.387, 1.445, 1.146], [5.316, 10.168, 7.978], [10.162, 1.555, 1.645], [1.654, 9.659, 4.923], [2.687, 9.351, 7.513], [9.077, 4.116, 2.496]], "O": [[6.605, 8.304, 0.331], [9.635, 2.057, 4.274], [1.42, 5.629, 2.78], [3.289, 5.533, 0.722], [10.214, 7.442, 4.281], [7.609, 2.708, 5.927], [8.144, 4.629, 7.579], [5.079, 6.341, 3.823], [1.07, 1.449, 6.545], [5.563, 2.655, 3.773], [6.918, 0.2, 6.007], [2.167, 3.924, 6.496], [3.272, 6.482, 6.586], [3.202, 0.392, 2.589], [9.283, 7.746, 9.132], [5.65, 5.726, 9.611], [6.517, 8.378, 3.058], [7.559, 5.214, 4.997], [8.107, 10.239, 9.03], [9.264, 9.776, 4.63], [4.026, 0.709, 5.109], [3.901, 8.616, 3.735], [7.657, 1.763, 2.506], [0.931, 6.616, 0.387], [10.185, 9.718, 7.395], [8.557, 9.287, 1.618], [1.247, 7.3, 8.007], [3.671, 7.289, 9.018], [3.881, 10.12, 10.123], [0.645, 9.318, 2.497], [7.901, 6.488, 1.681], [6.482, 4.065, 1.863], [9.892, 2.781, 8.621], [6.96, 8.09, 7.688], [4.741, 4.175, 6.054], [0.203, 9.811, 10.133], [0.053, 5.246, 8.703], [5.569, 8.329, 5.611], [1.738, 2.847, 3.152], [3.109, 1.597, 8.285], [8.237, 4.649, 10.13], [3.457, 4.692, 8.488], [1.195, 3.946, 0.745], [9.902, 4.316, 5.501], [2.534, 1.876, 0.71]], "Sc": [[10.002, 5.608, 3.797], [1.656, 2.868, 8.231], [7.14, 6.88, 9.149], [5.572, 1.775, 5.649], [6.266, 10.234, 9.877], [1.097, 2.862, 4.993], [8.821, 0.895, 5.813], [5.783, 4.689, 4.339]], "Si": [[1.398, 10.094, 6.595], [0.336, 6.745, 9.183], [8.317, 4.189, 5.983], [3.715, 0.112, 8.457], [7.418, 8.108, 1.75], [0.275, 8.99, 4.069], [3.473, 4.853, 6.82], [2.791, 7.622, 7.697], [4.062, 5.796, 9.6], [3.774, 0.9, 1.151], [6.193, 2.426, 2.259], [1.345, 2.53, 1.611], [9.128, 4.169, 8.814], [9.124, 2.422, 2.753], [1.728, 5.438, 1.237], [6.183, 9.224, 6.822], [5.295, 7.9, 4.07], [3.19, 10.017, 4.098], [9.483, 9.444, 8.889], [7.933, 4.804, 1.487], [10.01, 10.097, 1.415]]}}, "run_times": ["a learned potential's quench at 7 K/ps in LAMMPS, 4 melts to a run, 4 runs (400 atoms): 3,263 to 3,825 s each on 4 vCPUs (AMD EPYC).", "a learned potential's quench of 6 small cells in LAMMPS (80 atoms): 218 s on 4 vCPUs (AMD EPYC).", "r²SCAN relaxation, 6 runs (80 atoms): 21 to 178 s each on 16 vCPUs (AMD EPYC, Intel Xeon).", "r²SCAN single point, 6 runs (80 atoms): 6 to 24 s each on 16 vCPUs (AMD EPYC, Intel Xeon).", "HSE06 single point, 6 runs (80 atoms): 14 to 49 s each on 16 vCPUs (AMD EPYC, Intel Xeon)."]}